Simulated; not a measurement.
{"material": "P4₂/mnm CoF₂(100) on Pnma BaSi₂O₅(100)", "family": "junctions of semiconductors and insulators", "design": {"substrate": "BaSi2O5", "film": "CoF2", "fit": 1}, "method": "One abrupt interface between two stoichiometric slabs in vacuum, at 0 K, with the film strained to the substrate. Indices are on the axes of each space group's standard setting. Each crystal was relaxed beforehand in r²SCAN+rVV10 in VASP. The learned potential PET-MAD ranked its faces and endings, and with D3 chose the arrangement, and but for magnetic metals and some other magnets set the film's thinning and inner displacements and each slab's far face, which DFT holds as they are. r²SCAN+rVV10 in our DFT code (PAW, 480 eV, dipole correction) relaxed up to 6 Å on each side of the interface, and the same atoms of each slab alone, for up to three pairs of endings. The values are those of the pair with the highest work of separation less the cost of its two cuts, which is the potential's less what the bare slabs gain in DFT. Band edges are those of the unstrained bulk crystals in HSE06, plus any spin–orbit shift from r²SCAN in VASP, lined up by the atoms' potentials in each slab's middle, and followed to the interface along any field there.", "check_against_measurements": {"summary": "The valence offsets were compared with published measurements on 103 pairs, whatever face was measured, and the conduction offsets on 40, many of them derived from measured gaps. They were 0.91 and 0.93 eV off (root mean square). Half of the valence offsets were within 0.38 eV, but 19 missed by over 1 eV, and the worst by 3.9 eV. Sorted afterwards, those with a face that is said to be made neutral by a partly filled plane, or with a warning of a field, did no better than predicting no change, and those with a gap of over 6 eV were about 1.2 eV off. The work and the dipole are unchecked. About a fifth of the library was added after this comparison: most of its magnets, ordered alloys and semimetals, every crystal of over 24 atoms, and those with Pr, Nd or a noble gas.", "properties": {"valence offset": {"bar": "missed, with a mean error in a change of 0.92 eV, against a bar of 0.35 and 1.76 for predicting no change", "least_change_taken_as_resolved": "0.95 eV"}, "conduction offset": {"bar": "missed, with a mean error in a change of 0.70 eV, against a bar of 0.35 and 1.42 for predicting no change", "least_change_taken_as_resolved": "0.95 eV"}}}, "warnings": ["HSE06 can miss a magnet's gap by over 1 eV. It makes those of iron(III)'s and chromium(III)'s oxides too wide, and those of manganese(II)'s compounds too narrow.", "Only those faces of BaSi₂O₅ that have small cells were tried, so it may have one of lower energy.", "Nothing tests how far the two crystals would react in time, or whether this interface could be grown. Other faces, endings or oxygen contents can give very different values."], "caution": "Some of these results are doubtful; see the notes after them.", "substrate": {"formula": "BaSi2O5", "space_group": "Pnma", "lattice_lengths_A": [13.518, 7.658, 4.581], "face": "(100)", "cells_in_the_ending": 1, "outer_planes_before_relaxing": "Ba, O₂ at 0.6 Å, Si₂O at 1.8 Å, O₂ at 2.4 Å", "on_the_relaxed_bare_face": "each element's outermost atom lies at a depth of 0.0 Å for Ba, 0.3 Å for O and 1.6 Å for Si", "hse06_gap_eV": 6.68, "r2scan_rvv10_gap_without_spin_orbit_coupling_eV": 5.45, "spin_orbit_coupling_included": true, "bare_ionisation_energy_eV": 6.08, "bare_electron_affinity_eV": -0.61}, "film": {"formula": "CoF2", "space_group": "P4_2/mnm", "lattice_lengths_A": [4.632, 4.632, 3.179], "face": "(100)", "cells_in_the_ending": 1, "outer_planes_before_relaxing": "F, Co at 0.9 Å, F at 1.8 Å, F at 2.3 Å", "on_the_relaxed_bare_face": "each element's outermost atom lies at a depth of 0.0 Å for F and 1.0 Å for Co", "space_group_note": "The group is that without the spins. The cell was relaxed in a magnetic order of lower symmetry.", "note": "The lattice lengths are the unstrained crystal's, and the bare levels the strained film's.", "hse06_gap_eV": 4.97, "r2scan_rvv10_gap_without_spin_orbit_coupling_eV": 1.71, "spin_orbit_coupling_included": false, "bare_ionisation_energy_eV": 8.16, "bare_electron_affinity_eV": 3.19}, "fit": "5 cells of CoF₂(100) on 2 of BaSi₂O₅(100), with [010] along [001], in 70.2 Å² and 216 atoms; the film is strained by −1.1% and −3.6% in the plane and +3.5% along its normal", "values": {"valence_offset_eV": -1.68, "conduction_offset_eV": -3.4, "work_of_separation_J_per_m2": 0.29, "shortest_distance_across_A": 2.67, "interface_dipole_eV": 0.4, "alignment": "staggered (type II), with the lower conduction edge in CoF₂ and the higher valence edge in BaSi₂O₅"}, "standard_errors": {}, "definitions": {"valence_offset_eV": "The film's valence edge less the substrate's.", "conduction_offset_eV": "The film's conduction edge less the substrate's.", "work_of_separation_J_per_m2": "The energy to part the interface into two relaxed slabs, with the film still strained.", "shortest_distance_across_A": "The shortest distance between an atom of the substrate and one of the film.", "interface_dipole_eV": "How far joining raises the film's levels against the substrate's, from where a common vacuum level puts them."}, "search": ["the learned potential PET-MAD, with D3's dispersion, relaxed 32 placings, and has a work of separation of 0.45 J/m² for this one", "BaSi₂O₅ ends, before relaxing and in one cell of its face, in Ba, O₂ at 0.6 Å, Si₂O at 1.8 Å, O₂ at 2.4 Å", "CoF₂ ends, before relaxing and in one cell of its face, in F, Co at 0.9 Å, F at 1.8 Å, F at 2.3 Å", "the potential has no spin, and was given Zn in place of Co"], "other_endings": [], "bonding": "shortest distance across 2.67 Å (F–Ba, the film's atom first); contacts within 1.17 times their covalent radii and 0.7 Å of both atoms' shortest: F–Ba 4.3 per nm² at 2.67–2.90 Å", "magnetism": ["bulk CoF₂ is antiferromagnetic, with 2.7 µB on Co, which came lowest from 7 collinear starts in VASP's r²SCAN before it was relaxed; longer and non-collinear orders weren't tried, and the real crystal's may differ", "in our DFT code's spheres, which differ from VASP's, its magnetic atoms nearest the interface have 2.5 µB on Co, against 2.5 µB on Co at the bare face; inside the slab they have 2.6 µB on Co", "CoF₂'s cells are counted as magnetic ones, and its slab's moments needn't cancel", "with spins started as in the bulk, the joined cell has 0.0 µB, and its parts 0.0"], "moments_of_the_structures_atoms_bohr_magnetons": [0.0, -0.0, 0.0, -0.0, -0.0, -0.0, -0.0, 0.0, 0.0, 0.0, -0.0, -0.0, 0.0, 0.0, 0.0, -0.0, 0.0, -0.0, -0.0, 0.0, -0.0, -0.0, -0.0, 0.0, 0.0, 0.0, 0.0, -0.0, -0.0, 0.0, 0.0, 0.0, 0.0, 0.0, 0.0, 0.0, -0.0, -0.0, 0.0, 0.0, 0.0, 0.0, 0.0, 0.0, 0.0, 0.0, 0.0, 0.0, 0.0, 0.0, -0.0, -0.0, -0.0, -0.0, -0.0, 0.0, -0.0, -0.0, -0.0, -0.0, 0.0, -0.0, -0.0, 0.0, -0.0, -0.0, -0.0, -0.0, 0.0, 0.0, 0.0, -0.0, 0.0, -0.0, -0.0, 0.0, 0.0, 0.0, 0.0, 0.0, 0.0, 0.0, 0.0, -0.0, -0.0, -0.0, 0.0, 0.0, 0.0, 0.0, 0.0, 0.0, 0.0, 0.0, 0.0, 0.0, -0.1, -2.52, -0.02, 0.03, 2.59, 0.03, -0.03, -2.58, -0.03, 0.03, 2.58, 0.03, -0.03, -2.58, -0.03, 0.03, 2.58, 0.03, -0.03, -2.59, -0.03, 0.02, 2.52, 0.09, -0.1, -2.52, -0.02, 0.03, 2.59, 0.03, -0.03, -2.58, -0.03, 0.03, 2.58, 0.03, -0.03, -2.58, -0.03, 0.03, 2.58, 0.03, -0.03, -2.59, -0.02, 0.02, 2.53, 0.09, -0.1, -2.52, -0.02, 0.03, 2.59, 0.03, -0.03, -2.58, -0.03, 0.03, 2.58, 0.03, -0.03, -2.58, -0.03, 0.03, 2.58, 0.03, -0.03, -2.59, -0.03, 0.02, 2.52, 0.1, -0.1, -2.52, -0.02, 0.03, 2.59, 0.03, -0.03, -2.58, -0.03, 0.03, 2.58, 0.03, -0.03, -2.58, -0.03, 0.03, 2.58, 0.03, -0.03, -2.58, -0.02, 0.02, 2.52, 0.08, -0.1, -2.52, -0.02, 0.03, 2.59, 0.03, -0.03, -2.58, -0.03, 0.03, 2.58, 0.03, -0.03, -2.58, -0.03, 0.03, 2.58, 0.03, -0.03, -2.59, -0.02, 0.02, 2.53, 0.1], "structure": {"cell_A": [[4.581, 0.0, 0.0], [0.0, 15.316, 0.0], [0.0, 0.0, 53.76]], "symbols": "Ba O O O Si Si O O O O Si Si O O O Ba Ba O O O Si Si O O O O Si Si O O O Ba Ba O O O Si Si O O O O Si Si O O O Ba Ba O O O Si Si O O O O Si Si O O O Ba Ba O O O Si Si O O O O Si Si O O O Ba Ba O O O Si Si O O O O Si Si O O O Ba F Co F F Co F F Co F F Co F F Co F F Co F F Co F F Co F F Co F F Co F F Co F F Co F F Co F F Co F F Co F F Co F F Co F F Co F F Co F F Co F F Co F F Co F F Co F F Co F F Co F F Co F F Co F F Co F F Co F F Co F F Co F F Co F F Co F F Co F F Co F F Co F F Co F F Co F F Co F F Co F", "substrate_atoms": 96, "positions_from_the_learned_potential_A": [[3.26, 1.92, 6.98], [1.18, 3.42, 7.33], [1.18, 0.41, 7.33], [0.2, 5.74, 8.3], [0.65, 7.28, 8.58], [0.65, 4.21, 8.58], [3.88, 3.43, 9.11], [3.88, 0.41, 9.11], [1.59, 4.27, 9.94], [1.59, 7.21, 9.93], [2.92, 0.36, 10.44], [2.92, 3.47, 10.44], [2.48, 1.92, 10.72], [3.5, 4.11, 11.76], [3.5, 7.38, 11.76], [1.0, 5.74, 12.33], [3.58, 1.91, 13.5], [1.08, 3.55, 14.07], [1.08, 0.28, 14.07], [2.15, 5.74, 15.09], [1.67, 7.29, 15.39], [1.67, 4.2, 15.39], [2.99, 3.38, 15.88], [2.99, 0.45, 15.88], [0.7, 4.28, 16.7], [0.7, 7.21, 16.7], [3.96, 0.37, 17.2], [3.96, 3.46, 17.2], [4.44, 1.91, 17.49], [3.37, 4.11, 18.51], [3.37, 7.38, 18.51], [1.29, 5.74, 19.08], [3.29, 1.91, 20.26], [1.2, 3.54, 20.77], [1.16, 0.3, 20.76], [0.21, 5.74, 21.79], [0.64, 7.3, 22.11], [0.65, 4.19, 22.11], [3.9, 3.39, 22.61], [3.84, 0.43, 22.58], [1.62, 4.26, 23.41], [1.61, 7.23, 23.41], [2.91, 0.39, 23.95], [2.95, 3.45, 23.96], [2.48, 1.92, 24.21], [3.5, 4.22, 25.22], [3.49, 7.27, 25.23], [1.01, 5.74, 25.64], [3.26, 9.57, 6.98], [1.18, 11.08, 7.33], [1.18, 8.07, 7.33], [0.2, 13.4, 8.3], [0.65, 14.93, 8.58], [0.65, 11.87, 8.58], [3.88, 11.09, 9.11], [3.88, 8.06, 9.11], [1.59, 11.93, 9.94], [1.59, 14.87, 9.93], [2.92, 8.02, 10.44], [2.92, 11.13, 10.44], [2.48, 9.57, 10.72], [3.5, 11.76, 11.76], [3.5, 15.04, 11.76], [1.0, 13.4, 12.33], [3.58, 9.57, 13.5], [1.08, 11.21, 14.07], [1.08, 7.94, 14.07], [2.15, 13.4, 15.09], [1.67, 14.94, 15.39], [1.67, 11.86, 15.39], [2.99, 11.03, 15.88], [2.99, 8.11, 15.88], [0.7, 11.94, 16.7], [0.7, 14.86, 16.7], [3.96, 8.03, 17.2], [3.96, 11.11, 17.2], [4.44, 9.57, 17.49], [3.37, 11.76, 18.51], [3.37, 15.04, 18.51], [1.29, 13.4, 19.08], [3.29, 9.57, 20.26], [1.16, 11.19, 20.75], [1.2, 7.94, 20.78], [0.19, 13.4, 21.78], [0.6, 14.96, 22.09], [0.61, 11.84, 22.09], [3.85, 11.05, 22.59], [3.89, 8.09, 22.61], [1.57, 11.88, 23.4], [1.56, 14.93, 23.4], [2.95, 8.03, 23.96], [2.92, 11.1, 23.95], [2.47, 9.56, 24.2], [3.44, 11.88, 25.2], [3.44, 14.92, 25.2], [0.94, 13.4, 25.56], [4.09, 2.68, 46.78], [0.13, 4.21, 45.8], [1.23, 2.68, 44.95], [3.47, 4.21, 44.23], [2.46, 2.68, 43.37], [1.49, 4.21, 42.47], [3.78, 2.68, 41.85], [0.16, 4.22, 40.95], [1.08, 2.69, 40.01], [3.37, 4.22, 39.49], [2.45, 2.68, 38.55], [1.54, 4.21, 37.61], [3.83, 2.68, 37.09], [0.16, 4.22, 36.15], [1.08, 2.69, 35.21], [3.37, 4.22, 34.7], [2.45, 2.68, 33.76], [1.49, 4.22, 32.84], [3.76, 2.68, 32.19], [0.16, 4.2, 31.35], [1.19, 2.7, 30.45], [3.55, 4.17, 29.68], [2.39, 2.69, 28.85], [1.69, 4.3, 27.99], [4.09, 5.74, 46.78], [0.13, 7.28, 45.8], [1.23, 5.75, 44.95], [3.47, 7.28, 44.23], [2.46, 5.75, 43.37], [1.49, 7.28, 42.47], [3.78, 5.75, 41.85], [0.16, 7.28, 40.95], [1.08, 5.75, 40.01], [3.37, 7.28, 39.49], [2.45, 5.75, 38.55], [1.54, 7.28, 37.61], [3.83, 5.74, 37.09], [0.16, 7.28, 36.15], [1.08, 5.75, 35.21], [3.37, 7.28, 34.7], [2.45, 5.75, 33.76], [1.49, 7.28, 32.84], [3.72, 5.75, 32.15], [0.16, 7.29, 31.35], [1.15, 5.75, 30.5], [3.55, 7.32, 29.68], [2.48, 5.74, 29.06], [1.68, 7.19, 27.99], [4.09, 8.81, 46.78], [0.13, 10.34, 45.8], [1.23, 8.81, 44.95], [3.47, 10.34, 44.23], [2.46, 8.81, 43.37], [1.49, 10.34, 42.47], [3.78, 8.81, 41.85], [0.16, 10.34, 40.95], [1.08, 8.81, 40.01], [3.37, 10.34, 39.49], [2.45, 8.81, 38.55], [1.54, 10.34, 37.61], [3.83, 8.81, 37.09], [0.16, 10.34, 36.15], [1.08, 8.81, 35.21], [3.37, 10.34, 34.7], [2.45, 8.81, 33.76], [1.49, 10.34, 32.83], [3.76, 8.81, 32.19], [0.18, 10.33, 31.34], [1.19, 8.8, 30.45], [3.56, 10.3, 29.71], [2.39, 8.8, 28.85], [1.76, 10.37, 27.95], [4.09, 11.87, 46.78], [0.13, 13.4, 45.8], [1.23, 11.87, 44.95], [3.47, 13.4, 44.23], [2.46, 11.87, 43.37], [1.49, 13.4, 42.47], [3.78, 11.87, 41.85], [0.16, 13.41, 40.95], [1.08, 11.88, 40.01], [3.37, 13.41, 39.49], [2.45, 11.87, 38.55], [1.54, 13.4, 37.61], [3.83, 11.87, 37.09], [0.16, 13.41, 36.15], [1.08, 11.88, 35.21], [3.37, 13.41, 34.7], [2.45, 11.87, 33.76], [1.5, 13.4, 32.84], [3.75, 11.87, 32.18], [0.18, 13.4, 31.36], [1.19, 11.87, 30.49], [3.58, 13.4, 29.69], [2.48, 11.84, 28.98], [1.69, 13.4, 28.09], [4.09, 14.93, 46.78], [0.13, 1.15, 45.8], [1.23, 14.93, 44.95], [3.47, 1.15, 44.23], [2.46, 14.94, 43.37], [1.49, 1.15, 42.47], [3.78, 14.94, 41.85], [0.16, 1.15, 40.95], [1.08, 14.94, 40.01], [3.37, 1.16, 39.49], [2.45, 14.94, 38.55], [1.54, 1.15, 37.61], [3.83, 14.93, 37.09], [0.16, 1.15, 36.15], [1.08, 14.94, 35.21], [3.37, 1.16, 34.7], [2.45, 14.94, 33.76], [1.49, 1.15, 32.83], [3.75, 14.94, 32.18], [0.18, 1.16, 31.34], [1.19, 14.94, 30.49], [3.56, 1.19, 29.71], [2.48, 14.97, 28.98], [1.76, 1.12, 27.95]], "relaxed_positions_A": [[3.26, 1.92, 6.98], [1.18, 3.42, 7.33], [1.18, 0.41, 7.33], [0.2, 5.74, 8.3], [0.65, 7.28, 8.58], [0.65, 4.21, 8.58], [3.88, 3.43, 9.11], [3.88, 0.41, 9.11], [1.59, 4.27, 9.94], [1.59, 7.21, 9.93], [2.92, 0.36, 10.44], [2.92, 3.47, 10.44], [2.48, 1.92, 10.72], [3.5, 4.11, 11.76], [3.5, 7.38, 11.76], [1.0, 5.74, 12.33], [3.58, 1.91, 13.5], [1.08, 3.55, 14.07], [1.08, 0.28, 14.07], [2.15, 5.74, 15.09], [1.67, 7.29, 15.39], [1.67, 4.2, 15.39], [2.99, 3.38, 15.88], [2.99, 0.45, 15.88], [0.7, 4.28, 16.7], [0.7, 7.21, 16.7], [3.96, 0.37, 17.2], [3.96, 3.46, 17.2], [4.44, 1.91, 17.49], [3.37, 4.11, 18.51], [3.37, 7.38, 18.51], [1.29, 5.74, 19.08], [3.29, 1.91, 20.26], [1.2, 3.54, 20.81], [1.16, 0.3, 20.8], [0.18, 5.74, 21.85], [0.63, 7.3, 22.13], [0.64, 4.19, 22.13], [3.91, 3.38, 22.66], [3.85, 0.44, 22.64], [1.62, 4.26, 23.44], [1.61, 7.22, 23.44], [2.9, 0.39, 23.98], [2.94, 3.45, 23.99], [2.45, 1.93, 24.26], [3.48, 4.2, 25.27], [3.47, 7.28, 25.27], [0.98, 5.74, 25.58], [3.26, 9.57, 6.98], [1.18, 11.08, 7.33], [1.18, 8.07, 7.33], [0.2, 13.4, 8.3], [0.65, 14.93, 8.58], [0.65, 11.87, 8.58], [3.88, 11.09, 9.11], [3.88, 8.06, 9.11], [1.59, 11.93, 9.94], [1.59, 14.87, 9.93], [2.92, 8.02, 10.44], [2.92, 11.13, 10.44], [2.48, 9.57, 10.72], [3.5, 11.76, 11.76], [3.5, 15.04, 11.76], [1.0, 13.4, 12.33], [3.58, 9.57, 13.5], [1.08, 11.21, 14.07], [1.08, 7.94, 14.07], [2.15, 13.4, 15.09], [1.67, 14.94, 15.39], [1.67, 11.86, 15.39], [2.99, 11.03, 15.88], [2.99, 8.11, 15.88], [0.7, 11.94, 16.7], [0.7, 14.86, 16.7], [3.96, 8.03, 17.2], [3.96, 11.11, 17.2], [4.44, 9.57, 17.49], [3.37, 11.76, 18.51], [3.37, 15.04, 18.51], [1.29, 13.4, 19.08], [3.29, 9.57, 20.26], [1.17, 11.19, 20.8], [1.2, 7.95, 20.81], [0.16, 13.4, 21.84], [0.6, 14.96, 22.12], [0.6, 11.84, 22.12], [3.86, 11.04, 22.65], [3.9, 8.11, 22.66], [1.58, 11.89, 23.43], [1.56, 14.92, 23.43], [2.94, 8.04, 23.99], [2.91, 11.09, 23.98], [2.44, 9.56, 24.25], [3.42, 11.86, 25.26], [3.42, 14.93, 25.26], [0.9, 13.4, 25.51], [4.1, 2.68, 46.75], [0.15, 4.21, 45.77], [1.24, 2.68, 44.92], [3.49, 4.21, 44.2], [2.47, 2.68, 43.34], [1.5, 4.21, 42.44], [3.8, 2.68, 41.82], [0.18, 4.21, 40.92], [1.09, 2.68, 39.98], [3.38, 4.22, 39.46], [2.47, 2.68, 38.52], [1.55, 4.21, 37.58], [3.84, 2.68, 37.07], [0.18, 4.21, 36.13], [1.09, 2.68, 35.18], [3.38, 4.22, 34.67], [2.47, 2.68, 33.73], [1.48, 4.21, 32.83], [3.78, 2.68, 32.21], [0.18, 4.2, 31.31], [1.22, 2.69, 30.46], [3.54, 4.19, 29.7], [2.41, 2.69, 28.81], [1.65, 4.28, 27.99], [4.1, 5.74, 46.75], [0.15, 7.27, 45.77], [1.24, 5.74, 44.92], [3.49, 7.28, 44.2], [2.47, 5.74, 43.34], [1.5, 7.28, 42.44], [3.8, 5.74, 41.82], [0.18, 7.28, 40.92], [1.09, 5.75, 39.98], [3.38, 7.28, 39.46], [2.47, 5.75, 38.52], [1.55, 7.27, 37.58], [3.84, 5.74, 37.07], [0.18, 7.28, 36.13], [1.09, 5.75, 35.18], [3.38, 7.28, 34.67], [2.47, 5.75, 33.73], [1.48, 7.28, 32.83], [3.75, 5.75, 32.18], [0.18, 7.29, 31.31], [1.19, 5.75, 30.49], [3.54, 7.3, 29.7], [2.47, 5.75, 28.97], [1.65, 7.21, 27.99], [4.1, 8.81, 46.75], [0.15, 10.34, 45.77], [1.24, 8.81, 44.92], [3.49, 10.34, 44.2], [2.47, 8.81, 43.34], [1.5, 10.34, 42.44], [3.8, 8.81, 41.82], [0.18, 10.34, 40.92], [1.09, 8.81, 39.98], [3.38, 10.34, 39.46], [2.47, 8.81, 38.52], [1.55, 10.34, 37.58], [3.84, 8.8, 37.07], [0.18, 10.34, 36.13], [1.09, 8.81, 35.18], [3.38, 10.34, 34.67], [2.47, 8.81, 33.73], [1.49, 10.34, 32.83], [3.77, 8.81, 32.2], [0.19, 10.33, 31.3], [1.22, 8.8, 30.46], [3.55, 10.3, 29.7], [2.41, 8.8, 28.81], [1.7, 10.36, 27.95], [4.1, 11.87, 46.75], [0.15, 13.4, 45.77], [1.24, 11.87, 44.92], [3.49, 13.4, 44.2], [2.47, 11.87, 43.34], [1.5, 13.4, 42.44], [3.8, 11.87, 41.82], [0.18, 13.4, 40.92], [1.09, 11.87, 39.98], [3.38, 13.41, 39.46], [2.47, 11.87, 38.52], [1.55, 13.4, 37.58], [3.84, 11.87, 37.07], [0.18, 13.4, 36.13], [1.09, 11.87, 35.18], [3.38, 13.41, 34.67], [2.47, 11.87, 33.73], [1.49, 13.4, 32.83], [3.77, 11.87, 32.19], [0.19, 13.4, 31.31], [1.22, 11.87, 30.47], [3.57, 13.4, 29.71], [2.48, 11.84, 28.9], [1.67, 13.4, 28.07], [4.1, 14.93, 46.75], [0.15, 1.15, 45.77], [1.24, 14.93, 44.92], [3.49, 1.15, 44.2], [2.47, 14.93, 43.34], [1.5, 1.15, 42.44], [3.8, 14.93, 41.82], [0.18, 1.15, 40.92], [1.09, 14.94, 39.98], [3.38, 1.15, 39.46], [2.47, 14.94, 38.52], [1.55, 1.15, 37.58], [3.84, 14.93, 37.07], [0.18, 1.15, 36.13], [1.09, 14.94, 35.18], [3.38, 1.15, 34.67], [2.47, 14.94, 33.73], [1.49, 1.15, 32.83], [3.77, 14.94, 32.19], [0.19, 1.16, 31.3], [1.22, 14.94, 30.47], [3.55, 1.19, 29.7], [2.49, 14.97, 28.9], [1.7, 1.13, 27.95]], "largest_force_eV_per_A": 0.06}, "notes_on_the_results": {"warnings": ["CoF₂'s d shells can be filled in several ways of nearly equal energy, and no lower one was sought, in the bulk or in a slab. Its gap and the work are less sure for that."]}, "run_times": ["structure search with the learned potential PET-MAD and D3 (216 atoms): 735 s on 16 vCPUs (Intel Xeon).", "r²SCAN+rVV10 potentials and edges of a bulk crystal in our DFT code, 2 runs (6 to 32 atoms): 6 to 9 s each on 16 vCPUs (AMD EPYC).", "HSE06 band edges of a bulk crystal in our DFT code (32 atoms): 20 s on 60 vCPUs (Intel Xeon).", "HSE06 band edges of a bulk crystal in our DFT code (6 atoms): 8 s on 16 vCPUs (AMD EPYC).", "r²SCAN+rVV10 relaxation of a slab in our DFT code (216 atoms): 1,308 s on 60 vCPUs (Intel Xeon).", "r²SCAN+rVV10 single point of a slab in our DFT code (216 atoms): 544 s on 60 vCPUs (AMD EPYC).", "r²SCAN+rVV10 relaxation of a slab in our DFT code, 2 runs (96 to 120 atoms): 88 to 1,022 s each on 16 vCPUs (AMD EPYC, Intel Xeon).", "r²SCAN+rVV10 single point of a slab in our DFT code, 2 runs (96 to 120 atoms): 48 to 558 s each on 16 vCPUs (AMD EPYC)."]}